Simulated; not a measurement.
{"formula": "Y3RuO7", "space_group": "Amm2", "property": "magnetic ground state among collinear orders", "method": {"name": "r²SCAN", "program": "dft", "known_error": "On insulators without a U in our tests, it told rightly whether a magnet has a net moment or is an antiferromagnet in 124 of 135, missed measured ordered moments by 0.4 μB on average, and gave an order to 9 of 22 that really have none. Its competing phases and elements may have used one too. Put on one zero, their energies agreed within 0.13 meV per atom in nine of ten, but about one magnetic run in fifty ended in another state."}, "notes": ["The moments are spins alone, and a site's is that within a sphere whose radius is about 0.4 of its atom's shortest bond. That holds only a third to three quarters of a 4d or 5d ion's spin.", "A label such as O5 counts that element's sites, in the structure's order."], "caution": "Some of these results are doubtful; see the notes after them.", "structure": {"cell": {"a": 7.319, "b": 10.437, "c": 7.344}, "sites": [["Y", "4c", 0.2477, 0, 0], ["Y", "4d", 0, 0.2228, 0.3244], ["Y", "4e", 0.5, 0.2297, 0.7377], ["Ru", "4c", 0.2514, 0, 0.5339], ["O", "2a", 0, 0, 0.4536], ["O", "2b", 0.5, 0, 0.6233], ["O", "4d", 0, 0.1344, 0.0525], ["O", "4e", 0.5, 0.1326, 0.0079], ["O", "8f", 0.2139, 0.1274, 0.7287], ["O", "8f", 0.289, 0.1305, 0.3552]], "relaxed_in": "r²SCAN", "starting_structure": "a guess, made by putting other elements into another crystal's structure, and relaxing or resizing it with learned potentials"}, "values": {"magnetic_order": "antiferromagnetic", "kind_of_order_is_decided_in_this_method": true, "net_moment_μB_per_formula_unit": 0.0, "site_moments_μB": {"Ru": [1.52, -1.52], "O5": [0.1, -0.1], "O6": [0.16, -0.16]}, "list_of_orders": [{"order": "spins opposed in all of the Ru–Ru pairs at 3.67 Å and half at 6.36 Å", "energy_meV_per_magnetic_atom": -13.3}, {"order": "the ground state's order (spins opposed in all of the Ru–Ru pairs at 3.67 Å and none at 6.36 Å)", "energy_meV_per_magnetic_atom": -11.8}, {"order": "spins opposed in all of the Ru–Ru pairs at 3.67 Å and all at 6.36 Å", "energy_meV_per_magnetic_atom": -11.2}, {"order": "spins opposed in half of the Ru–Ru pairs at 3.67 Å and half at 6.36 Å", "energy_meV_per_magnetic_atom": -9.7}, {"order": "parallel spins", "energy_meV_per_magnetic_atom": 0}]}, "ground_state": {"method": "r²SCAN", "program": "dft", "energy_above_hull_meV_per_atom": 0}, "notes_on_the_results": {"notes": ["By their coarse meshes of k-points, the list's energies can be several meV off.", "The crystal's relaxation began in space group Cmcm with 22 atoms in the primitive cell, and didn't keep that symmetry.", "Spins are opposed in all of the Ru–Ru pairs at 3.64 Å and in all at 3.68 Å. The spins form alternating (100) layers, 3.7 Å apart. The pairs that O bridges at over 140° are Ru–O–Ru at 3.64 Å (140°) and 3.68 Å (144°), all opposed.", "This is the lowest state found from ten collinear starts. The list's distances and energies, per Ru, are from rougher runs with fewer k-points, on the structure to which parallel spins first relaxed. With the two compared states relaxed and with the full k-points, this state lies 15.0 meV per Ru below parallel spins. The order that is lowest in the list ends 11.9 meV per Ru above this one. The list leaves out further states, from −7.6 up.", "Parallel spins gain 14.5 meV per Ru by a distortion that changes the crystal's symmetry, to which an opposed order led, and the comparison allows for that.", "Without a U, the gap in r²SCAN of a compound with moments on an open d shell can be several times too narrow.", "The ground state leaves out spin–orbit coupling, which is strong on Ru, and can change or remove the moments, and with them the order and any gap."]}}